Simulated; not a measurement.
{"formula": "Ti13Si3", "space_group": "Pmm2", "property": "plasma frequency and Fermi velocity", "method": {"name": "r²SCAN", "program": "The DFT code and BoltzTraP2 26.3.1", "known_error": "In our tests on 28 metals, its plasma frequencies missed the measured ones by 13% in the median and were mostly too high, most of all in the magnets Fe and FeSn, at 1.7 and 2.6 times the measured."}, "notes": ["BoltzTraP2 interpolated the bands from 360 irreducible k-points. The sums over the Fermi surface are at 300 K, without spin–orbit coupling. The plasma frequency is Drude's, unscreened. All electrons are taken to have one mean free path λ, which isn't calculated. Correlations that make electrons heavier are left out.", "These are the figures of the magnetic order that is given, and can change much with that order.", "The remaining notes are on the crystal's structure and ground state.", "r²SCAN can give a metal moments that are too large, or that the real one lacks, and can choose the wrong order."], "structure": {"cell": {"a": 4.514, "b": 6, "c": 9.447}, "sites": [["Ti", "1a", 0, 0, 0], ["Ti", "1a", 0, 0, 0.4707], ["Ti", "1b", 0, 0.5, -0.0226], ["Ti", "1c", 0.5, 0, 0.1948], ["Ti", "1d", 0.5, 0.5, 0.679], ["Ti", "2g", 0, 0.2324, 0.7273], ["Ti", "2g", 0, 0.2787, 0.237], ["Ti", "2h", 0.5, 0.2347, 0.9222], ["Ti", "2h", 0.5, 0.274, 0.4269], ["Si", "1b", 0, 0.5, 0.4977], ["Si", "1c", 0.5, 0, 0.6595], ["Si", "1d", 0.5, 0.5, 0.1616]], "relaxed_in": "r²SCAN", "starting_structure": "a guess, made by putting other elements into another crystal's structure, and relaxing or resizing it with learned potentials"}, "values": {"plasma_frequency_eV": 1.41, "rms_fermi_velocity_1e5_m_per_s": 1.36, "resistivity_times_mean_free_path_1e-16_ohm_m2": 37.8, "lowest_plasma_frequency_eV": 1.27, "highest_plasma_frequency_eV": 1.5, "resistivity_times_mean_free_path_along_best_axis_1e-16_ohm_m2": 33.2, "resistivity_times_mean_free_path_along_worst_axis_1e-16_ohm_m2": 42.1, "spin_polarisation_of_current_percent": -19}, "ground_state": {"method": "r²SCAN", "program": "dft", "energy_above_hull_meV_per_atom": 77, "magnetic_order": "ferrimagnetic", "kind_of_order_is_decided_in_this_method": false}, "notes_on_the_results": {"notes": ["The plasma frequency is 1.50 eV along a, 1.43 along c and 1.27 along b, with a root mean square of 1.41.", "The resistivity times λ is 33.2 × 10⁻¹⁶ Ω m² along a, 39.3 along c and 42.1 along b, with a harmonic mean of 37.8.", "The mean plasma frequency is 0.90 eV for the majority spin and 1.08 eV for the minority spin, which add in squares. In these sums the two spins have 0.31 and 0.35 states per eV and atom, with root-mean-square velocities of 1.26 and 1.44 × 10⁵ m/s. With one relaxation time, the current's spin polarisation is 19%, in favour of the minority spin."]}, "run_times": {"this_property": ["r²SCAN single point with band energies, 5 runs (16 atoms, 336 k-points, spin-polarised): from 99 s (bands at 150 k-points) to 2.9 min (bands at 360 k-points) on 16 vCPUs (AMD EPYC), summing to 11 min.", "BoltzTraP2, band interpolation and Boltzmann transport, 3 runs (16 atoms): from 6 s (26 bands, 64 irreducible k-points) to 9 s (28 bands, 360 irreducible k-points) on 4 vCPUs (AMD EPYC), summing to 21 s.", "Together these used 2.8 vCPU-hours."]}}